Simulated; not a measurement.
{"formula": "RbRa2IO6", "space_group": "R-3", "property": "band gap", "method": {"name": "HSE06, without phonons or spin–orbit coupling, but for the values that name the coupling", "program": "dft", "known_error": "In our tests on crystals other than halides to which it gave 4 to 6 eV, HSE06 missed 14 measured band gaps by 0.4 eV on average, nearly always too narrow, and 28 edges of absorption by as much, either way."}, "notes": ["The change that spin–orbit coupling makes to the gap is from HSE06 made self-consistent with it.", "Coordinates of k are in the reciprocal axes of the conventional cell.", "The remaining notes are on the crystal's structure and ground state.", "Nearly all the compounds of Ra from which the hull is built are copies of like elements' compounds, so a missing competing phase is likelier than usual."], "values": {"band_gap_eV": 4.48, "gap_type": "indirect", "valence_top_at": "zone-boundary point k = (0.5, 0, 0.5)", "conduction_bottom_at": "Γ", "least_direct_gap_eV": 4.75, "least_direct_gap_at": "Γ", "band_gap_with_spin_orbit_eV": 4.47, "least_direct_gap_with_spin_orbit_eV": 4.75}, "structure": {"cell": {"a": 6.414, "c": 14.976}, "sites": [["Rb", "3a", 0, 0, 0], ["Ra", "6c", 0, 0, 0.2529], ["I", "3b", 0, 0, 0.5], ["O", "18f", 0.0695, 0.2675, 0.573]], "relaxed_in": "r²SCAN", "starting_structure": "a guess, made by putting other elements into another crystal's structure, with its cell estimated from like compounds, by learned potentials and a fit to DFT's volumes"}, "ground_state": {"method": "r²SCAN", "program": "dft", "energy_above_hull_meV_per_atom": 0, "band_gap_eV": 3.42, "band_gap_with_spin_orbit_eV": 3.42, "magnetic_order": "none"}, "run_times": {"this_property": ["HSE06 single point with band energies, 2 runs (10 atoms, 3×3×3 k-mesh): 8 s (bands at 3 k-points) and 12 s (bands at 1 k-point) on 16 vCPUs.", "HSE06+SOC single point with band energies (10 atoms, 3×3×3 k-mesh, bands at 1 k-point): 2.6 min on 32 vCPUs (Intel Xeon).", "Together these used 90 vCPU-minutes."]}}